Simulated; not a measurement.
{"formula": "Lu3Y13O24", "space_group": "C2", "property": "Raman spectrum", "method": {"name": "harmonic modes at Γ, from force constants, Born charges and Raman tensors by perturbation theory in r²SCAN, with Placzek's formula for a powder's areas at 532 nm and 300 K, off resonance", "program": "The DFT code, with our own scripts for the modes, their symmetries and their areas", "known_error": "In our tests on 40 insulators, half of 110 measured Raman lines were met within 1.4%, and nine in ten within 7%; the line of largest area was the one that is measured strongest in 8 of 10 crystals (whose spectra we took from memory), and no efficiency was set against a measured one."}, "notes": ["Strongest means of largest area. Widths aren't calculated, and a narrow line may stand taller.", "Only a few kinds of bond are examined in naming a mode's motion, so it may also stretch others.", "Stability away from Γ wasn't calculated.", "The remaining notes are on the crystal's structure and ground state.", "The gap in r²SCAN is typically 20 to 30% too narrow, by our tests."], "caution": "Some of these results are doubtful; see the notes after them.", "values": {"lines_allowed_by_symmetry": 117, "strongest_line_cm-1": 376, "strongest_line_percent_of_area": 22, "strongest_line_efficiency_1e-9_per_cm_per_sr": 43, "total_efficiency_1e-9_per_cm_per_sr": 190, "lines": [{"frequency_cm-1": 104, "symmetry": "A", "area_percent_of_strongest": "<1", "kinetic_energy_and_motion": "Y 56%, Lu 38%"}, {"frequency_cm-1": 104, "symmetry": "B", "area_percent_of_strongest": "<1", "kinetic_energy_and_motion": "Lu 68%, Y 25%"}, {"frequency_cm-1": 108, "symmetry": "B", "area_percent_of_strongest": "<1", "kinetic_energy_and_motion": "Lu 50%, Y 44%"}, {"frequency_cm-1": 111, "symmetry": "B", "area_percent_of_strongest": 2, "kinetic_energy_and_motion": "Lu 67%, Y 28%"}, {"frequency_cm-1": 112, "symmetry": "A", "area_percent_of_strongest": 2, "kinetic_energy_and_motion": "Lu 61%, Y 33%"}, {"frequency_cm-1": 114, "symmetry": "A", "area_percent_of_strongest": "<1", "kinetic_energy_and_motion": "Lu 57%, Y 37%"}, {"frequency_cm-1": 118, "symmetry": "B", "area_percent_of_strongest": "<1", "kinetic_energy_and_motion": "Y 57%, Lu 35%"}, {"frequency_cm-1": 118, "symmetry": "A", "area_percent_of_strongest": 1, "kinetic_energy_and_motion": "Y 82%"}, {"frequency_cm-1": 121, "symmetry": "A", "area_percent_of_strongest": 2, "kinetic_energy_and_motion": "Y 65%, Lu 29%"}, {"frequency_cm-1": 124, "symmetry": "B", "area_percent_of_strongest": 2, "kinetic_energy_and_motion": "Y 65%, Lu 28%"}, {"frequency_cm-1": 125, "symmetry": "B", "area_percent_of_strongest": "<1", "kinetic_energy_and_motion": "Y 80%"}, {"frequency_cm-1": 130, "symmetry": "A", "area_percent_of_strongest": "<1", "kinetic_energy_and_motion": "Y 84%"}, {"frequency_cm-1": 142, "symmetry": "A", "area_percent_of_strongest": "<1", "kinetic_energy_and_motion": "Y 48%, Lu 47%"}, {"frequency_cm-1": 145, "symmetry": "A", "area_percent_of_strongest": 10, "kinetic_energy_and_motion": "Y 73%, Lu 19%"}, {"frequency_cm-1": 148, "symmetry": "B", "area_percent_of_strongest": "<1", "kinetic_energy_and_motion": "Y 70%, Lu 25%"}, {"frequency_cm-1": 149, "symmetry": "B", "area_percent_of_strongest": "<1", "kinetic_energy_and_motion": "Y 66%, Lu 30%"}, {"frequency_cm-1": 152, "symmetry": "A", "area_percent_of_strongest": 3, "kinetic_energy_and_motion": "Y 73%, Lu 21%"}, {"frequency_cm-1": 154, "symmetry": "B", "area_percent_of_strongest": "<1", "kinetic_energy_and_motion": "Y 84%"}, {"frequency_cm-1": 158, "symmetry": "B", "area_percent_of_strongest": "<1", "kinetic_energy_and_motion": "Y 75%, Lu 18%"}, {"frequency_cm-1": 161, "symmetry": "A", "area_percent_of_strongest": "<1", "kinetic_energy_and_motion": "Y 83%"}, {"frequency_cm-1": 163, "symmetry": "B", "area_percent_of_strongest": "<1", "kinetic_energy_and_motion": "Y 86%"}, {"frequency_cm-1": 170, "symmetry": "A", "area_percent_of_strongest": "<1", "kinetic_energy_and_motion": "Y 78%, Lu 17%"}, {"frequency_cm-1": 170, "symmetry": "B", "area_percent_of_strongest": "<1", "kinetic_energy_and_motion": "Y 87%"}, {"frequency_cm-1": 176, "symmetry": "B", "area_percent_of_strongest": "<1", "kinetic_energy_and_motion": "Y 91%"}, {"frequency_cm-1": 179, "symmetry": "A", "area_percent_of_strongest": 1, "kinetic_energy_and_motion": "Y 84%"}, {"frequency_cm-1": 182, "symmetry": "B", "area_percent_of_strongest": "<1", "kinetic_energy_and_motion": "Y 92%"}, {"frequency_cm-1": 185, "symmetry": "A", "area_percent_of_strongest": "<1", "kinetic_energy_and_motion": "Y 87%"}, {"frequency_cm-1": 186, "symmetry": "B", "area_percent_of_strongest": "<1", "kinetic_energy_and_motion": "Y 87%"}, {"frequency_cm-1": 192, "symmetry": "B", "area_percent_of_strongest": "<1", "kinetic_energy_and_motion": "Y 89%"}, {"frequency_cm-1": 192, "symmetry": "A", "area_percent_of_strongest": "<1", "kinetic_energy_and_motion": "Y 90%"}, {"frequency_cm-1": 212, "symmetry": "B", "area_percent_of_strongest": "<1", "kinetic_energy_and_motion": "Y 71%, Lu 19%"}, {"frequency_cm-1": 214, "symmetry": "B", "area_percent_of_strongest": "<1", "kinetic_energy_and_motion": "Y 75%, Lu 16%"}, {"frequency_cm-1": 221, "symmetry": "A", "area_percent_of_strongest": "<1", "kinetic_energy_and_motion": "Y 84%"}, {"frequency_cm-1": 223, "symmetry": "B", "area_percent_of_strongest": "<1", "kinetic_energy_and_motion": "Y 77%"}, {"frequency_cm-1": 228, "symmetry": "A", "area_percent_of_strongest": "<1", "kinetic_energy_and_motion": "Y 82%"}, {"frequency_cm-1": 230, "symmetry": "A", "area_percent_of_strongest": "<1", "kinetic_energy_and_motion": "Y 84%"}, {"frequency_cm-1": 232, "symmetry": "B", "area_percent_of_strongest": "<1", "kinetic_energy_and_motion": "Y 79%, O 18%"}, {"frequency_cm-1": 235, "symmetry": "A", "area_percent_of_strongest": "<1", "kinetic_energy_and_motion": "Y 88%"}, {"frequency_cm-1": 236, "symmetry": "B", "area_percent_of_strongest": "<1", "kinetic_energy_and_motion": "Y 86%"}, {"frequency_cm-1": 239, "symmetry": "B", "area_percent_of_strongest": "<1", "kinetic_energy_and_motion": "Y 85%"}, {"frequency_cm-1": 240, "symmetry": "A", "area_percent_of_strongest": "<1", "kinetic_energy_and_motion": "Y 89%"}, {"frequency_cm-1": 240, "symmetry": "A", "area_percent_of_strongest": "<1", "kinetic_energy_and_motion": "Y 82%, O 18%"}, {"frequency_cm-1": 282, "symmetry": "A", "area_percent_of_strongest": "<1", "kinetic_energy_and_motion": "Y 58%, O 35%"}, {"frequency_cm-1": 284, "symmetry": "B", "area_percent_of_strongest": "<1", "kinetic_energy_and_motion": "Y 77%, O 16%"}, {"frequency_cm-1": 284, "symmetry": "B", "area_percent_of_strongest": "<1", "kinetic_energy_and_motion": "O 71%, Y 26%"}, {"frequency_cm-1": 291, "symmetry": "B", "area_percent_of_strongest": "<1", "kinetic_energy_and_motion": "Y 69%, O 28%"}, {"frequency_cm-1": 294, "symmetry": "A", "area_percent_of_strongest": "<1", "kinetic_energy_and_motion": "O 53%, Y 46%; stretches Y–O"}, {"frequency_cm-1": 294, "symmetry": "B", "area_percent_of_strongest": "<1", "kinetic_energy_and_motion": "O 63%, Y 37%; stretches Y–O"}, {"frequency_cm-1": 309, "symmetry": "A", "area_percent_of_strongest": "<1", "kinetic_energy_and_motion": "O 93%; stretches Y–O"}, {"frequency_cm-1": 310, "symmetry": "B", "area_percent_of_strongest": 1, "kinetic_energy_and_motion": "O 90%"}, {"frequency_cm-1": 313, "symmetry": "A", "area_percent_of_strongest": 1, "kinetic_energy_and_motion": "O 92%; stretches Y–O"}, {"frequency_cm-1": 314, "symmetry": "B", "area_percent_of_strongest": 1, "kinetic_energy_and_motion": "O 89%; stretches Y–O"}, {"frequency_cm-1": 316, "symmetry": "B", "area_percent_of_strongest": "<1", "kinetic_energy_and_motion": "O 93%; stretches Y–O"}, {"frequency_cm-1": 317, "symmetry": "B", "area_percent_of_strongest": 1, "kinetic_energy_and_motion": "O 87%; stretches Y–O"}, {"frequency_cm-1": 318, "symmetry": "A", "area_percent_of_strongest": "<1", "kinetic_energy_and_motion": "O 84%, Y 16%; stretches Y–O"}, {"frequency_cm-1": 319, "symmetry": "B", "area_percent_of_strongest": 1, "kinetic_energy_and_motion": "O 88%; stretches Y–O"}, {"frequency_cm-1": 322, "symmetry": "A", "area_percent_of_strongest": "<1", "kinetic_energy_and_motion": "O 94%; stretches Y–O"}, {"frequency_cm-1": 324, "symmetry": "B", "area_percent_of_strongest": 1, "kinetic_energy_and_motion": "O 91%; stretches Y–O"}, {"frequency_cm-1": 324, "symmetry": "B", "area_percent_of_strongest": 1, "kinetic_energy_and_motion": "O 92%; stretches Y–O"}, {"frequency_cm-1": 325, "symmetry": "A", "area_percent_of_strongest": 7, "kinetic_energy_and_motion": "O 97%"}, {"frequency_cm-1": 329, "symmetry": "A", "area_percent_of_strongest": 2, "kinetic_energy_and_motion": "O 92%; stretches Y–O"}, {"frequency_cm-1": 330, "symmetry": "B", "area_percent_of_strongest": 2, "kinetic_energy_and_motion": "O 91%; stretches Y–O"}, {"frequency_cm-1": 330, "symmetry": "A", "area_percent_of_strongest": 4, "kinetic_energy_and_motion": "O 94%; stretches Y–O"}, {"frequency_cm-1": 347, "symmetry": "B", "area_percent_of_strongest": "<1", "kinetic_energy_and_motion": "O 95%; stretches Y–O"}, {"frequency_cm-1": 349, "symmetry": "A", "area_percent_of_strongest": "<1", "kinetic_energy_and_motion": "O 96%; stretches Y–O"}, {"frequency_cm-1": 349, "symmetry": "B", "area_percent_of_strongest": "<1", "kinetic_energy_and_motion": "O 96%; stretches Y–O"}, {"frequency_cm-1": 349, "symmetry": "B", "area_percent_of_strongest": "<1", "kinetic_energy_and_motion": "O 96%"}, {"frequency_cm-1": 350, "symmetry": "A", "area_percent_of_strongest": 1, "kinetic_energy_and_motion": "O 97%; stretches Y–O"}, {"frequency_cm-1": 351, "symmetry": "B", "area_percent_of_strongest": "<1", "kinetic_energy_and_motion": "O 96%; stretches Y–O"}, {"frequency_cm-1": 355, "symmetry": "A", "area_percent_of_strongest": "<1", "kinetic_energy_and_motion": "O 96%; stretches Y–O"}, {"frequency_cm-1": 357, "symmetry": "A", "area_percent_of_strongest": "<1", "kinetic_energy_and_motion": "O 96%; stretches Y–O"}, {"frequency_cm-1": 360, "symmetry": "A", "area_percent_of_strongest": "<1", "kinetic_energy_and_motion": "O 94%"}, {"frequency_cm-1": 363, "symmetry": "A", "area_percent_of_strongest": "<1", "kinetic_energy_and_motion": "O 90%; stretches Y–O"}, {"frequency_cm-1": 364, "symmetry": "B", "area_percent_of_strongest": "<1", "kinetic_energy_and_motion": "O 89%; stretches Y–O"}, {"frequency_cm-1": 367, "symmetry": "B", "area_percent_of_strongest": "<1", "kinetic_energy_and_motion": "O 88%; stretches Y–O"}, {"frequency_cm-1": 376, "symmetry": "B", "area_percent_of_strongest": 100, "kinetic_energy_and_motion": "O 93%; stretches Y–O"}, {"frequency_cm-1": 379, "symmetry": "A", "area_percent_of_strongest": 87, "kinetic_energy_and_motion": "O 94%; stretches Y–O"}, {"frequency_cm-1": 380, "symmetry": "A", "area_percent_of_strongest": 21, "kinetic_energy_and_motion": "O 95%; stretches Y–O"}, {"frequency_cm-1": 382, "symmetry": "B", "area_percent_of_strongest": 98, "kinetic_energy_and_motion": "O 92%; stretches Y–O"}, {"frequency_cm-1": 383, "symmetry": "A", "area_percent_of_strongest": 11, "kinetic_energy_and_motion": "O 93%; stretches Y–O"}, {"frequency_cm-1": 392, "symmetry": "A", "area_percent_of_strongest": "<1", "kinetic_energy_and_motion": "O 92%; stretches Y–O"}, {"frequency_cm-1": 397, "symmetry": "A", "area_percent_of_strongest": "<1", "kinetic_energy_and_motion": "O 93%; stretches Y–O"}, {"frequency_cm-1": 398, "symmetry": "B", "area_percent_of_strongest": 1, "kinetic_energy_and_motion": "O 95%; stretches Y–O"}, {"frequency_cm-1": 398, "symmetry": "A", "area_percent_of_strongest": "<1", "kinetic_energy_and_motion": "O 94%; stretches Y–O"}, {"frequency_cm-1": 399, "symmetry": "B", "area_percent_of_strongest": 1, "kinetic_energy_and_motion": "O 95%; stretches Y–O"}, {"frequency_cm-1": 411, "symmetry": "B", "area_percent_of_strongest": "<1", "kinetic_energy_and_motion": "O 98%; stretches Y–O"}, {"frequency_cm-1": 411, "symmetry": "A", "area_percent_of_strongest": "<1", "kinetic_energy_and_motion": "O 98%"}, {"frequency_cm-1": 414, "symmetry": "B", "area_percent_of_strongest": "<1", "kinetic_energy_and_motion": "O 99%; stretches Y–O"}, {"frequency_cm-1": 426, "symmetry": "A", "area_percent_of_strongest": 4, "kinetic_energy_and_motion": "O 97%; stretches Y–O"}, {"frequency_cm-1": 436, "symmetry": "B", "area_percent_of_strongest": "<1", "kinetic_energy_and_motion": "O 96%; stretches Y–O"}, {"frequency_cm-1": 436, "symmetry": "A", "area_percent_of_strongest": "<1", "kinetic_energy_and_motion": "O 96%; stretches Y–O"}, {"frequency_cm-1": 437, "symmetry": "B", "area_percent_of_strongest": "<1", "kinetic_energy_and_motion": "O 96%; stretches Y–O"}, {"frequency_cm-1": 442, "symmetry": "A", "area_percent_of_strongest": "<1", "kinetic_energy_and_motion": "O 95%; stretches Y–O"}, {"frequency_cm-1": 455, "symmetry": "B", "area_percent_of_strongest": "<1", "kinetic_energy_and_motion": "O 98%; stretches Y–O"}, {"frequency_cm-1": 456, "symmetry": "A", "area_percent_of_strongest": "<1", "kinetic_energy_and_motion": "O 98%; stretches Y–O"}, {"frequency_cm-1": 460, "symmetry": "B", "area_percent_of_strongest": "<1", "kinetic_energy_and_motion": "O 98%; stretches Y–O"}, {"frequency_cm-1": 467, "symmetry": "B", "area_percent_of_strongest": 9, "kinetic_energy_and_motion": "O 99%; stretches Y–O"}, {"frequency_cm-1": 469, "symmetry": "B", "area_percent_of_strongest": 10, "kinetic_energy_and_motion": "O 99%; stretches Y–O"}, {"frequency_cm-1": 469, "symmetry": "A", "area_percent_of_strongest": 10, "kinetic_energy_and_motion": "O 99%; stretches Y–O and Lu–O"}, {"frequency_cm-1": 484, "symmetry": "A", "area_percent_of_strongest": "<1", "kinetic_energy_and_motion": "O 99%; stretches Y–O"}, {"frequency_cm-1": 485, "symmetry": "B", "area_percent_of_strongest": "<1", "kinetic_energy_and_motion": "O 99%; stretches Y–O"}, {"frequency_cm-1": 488, "symmetry": "B", "area_percent_of_strongest": "<1", "kinetic_energy_and_motion": "O 99%; stretches Y–O"}, {"frequency_cm-1": 514, "symmetry": "A", "area_percent_of_strongest": 1, "kinetic_energy_and_motion": "O 96%; stretches Y–O"}, {"frequency_cm-1": 530, "symmetry": "A", "area_percent_of_strongest": "<1", "kinetic_energy_and_motion": "O 95%; stretches Y–O"}, {"frequency_cm-1": 530, "symmetry": "B", "area_percent_of_strongest": "<1", "kinetic_energy_and_motion": "O 96%; stretches Y–O"}, {"frequency_cm-1": 534, "symmetry": "B", "area_percent_of_strongest": "<1", "kinetic_energy_and_motion": "O 95%; stretches Y–O"}, {"frequency_cm-1": 558, "symmetry": "B", "area_percent_of_strongest": "<1", "kinetic_energy_and_motion": "O 95%; stretches Y–O"}, {"frequency_cm-1": 560, "symmetry": "B", "area_percent_of_strongest": "<1", "kinetic_energy_and_motion": "O 94%; stretches Y–O"}, {"frequency_cm-1": 561, "symmetry": "A", "area_percent_of_strongest": "<1", "kinetic_energy_and_motion": "O 94%; stretches Y–O"}, {"frequency_cm-1": 566, "symmetry": "A", "area_percent_of_strongest": 1, "kinetic_energy_and_motion": "O 100%; stretches Y–O"}, {"frequency_cm-1": 573, "symmetry": "A", "area_percent_of_strongest": 2, "kinetic_energy_and_motion": "O 100%; stretches Y–O"}, {"frequency_cm-1": 574, "symmetry": "A", "area_percent_of_strongest": 3, "kinetic_energy_and_motion": "O 100%; stretches Y–O"}, {"frequency_cm-1": 588, "symmetry": "A", "area_percent_of_strongest": "<1", "kinetic_energy_and_motion": "O 95%; stretches Y–O"}, {"frequency_cm-1": 590, "symmetry": "A", "area_percent_of_strongest": 1, "kinetic_energy_and_motion": "O 95%; stretches Y–O"}, {"frequency_cm-1": 594, "symmetry": "B", "area_percent_of_strongest": 7, "kinetic_energy_and_motion": "O 96%; stretches Y–O"}, {"frequency_cm-1": 596, "symmetry": "B", "area_percent_of_strongest": 7, "kinetic_energy_and_motion": "O 96%; stretches Y–O"}, {"frequency_cm-1": 597, "symmetry": "A", "area_percent_of_strongest": 8, "kinetic_energy_and_motion": "O 96%; stretches Y–O"}], "optical_modes_by_where_symmetry_allows_them": {"Raman and infrared": "57A + 60B"}, "mean_electronic_permittivity": 3.77}, "structure": {"cell": {"a": 14.93, "b": 10.558, "c": 10.562, "beta": 134.95}, "sites": [["Lu", "2a", 0, 0, 0], ["Lu", "4c", 0.2496, 0.0335, 0.5321], ["Y", "2a", 0, 0.502, 0], ["Y", "2b", 0, 0.0647, 0.5], ["Y", "2b", 0, 0.5656, 0.5], ["Y", "4c", 0.0315, 0.2825, 0.7822], ["Y", "4c", 0.033, 0.7838, 0.2826], ["Y", "4c", 0.2493, 0.0328, 0.0323], ["Y", "4c", 0.2483, 0.2821, 0.2506], ["Y", "4c", 0.2503, 0.784, 0.2519], ["O", "4c", 0.1067, 0.1515, 0.0104], ["O", "4c", 0.1088, 0.4128, 0.7073], ["O", "4c", 0.1105, 0.6533, 0.2095], ["O", "4c", 0.1107, 0.9132, 0.5118], ["O", "4c", 0.1187, 0.8817, 0.9805], ["O", "4c", 0.1209, 0.6857, 0.7612], ["O", "4c", 0.1217, 0.1824, 0.4787], ["O", "4c", 0.1215, 0.3848, 0.2653], ["O", "4c", 0.1516, 0.1425, 0.7814], ["O", "4c", 0.151, 0.9285, 0.2814], ["O", "4c", 0.1516, 0.4231, 0.0222], ["O", "4c", 0.1528, 0.6403, 0.5207]], "relaxed_in": "r²SCAN", "starting_structure": "a guess, made by putting other elements into another crystal's structure, and relaxing or resizing it with learned potentials"}, "ground_state": {"method": "r²SCAN", "program": "dft", "energy_above_hull_meV_per_atom": 2, "magnetic_order": "none"}, "notes_on_the_results": {"notes": ["The line at 382 cm⁻¹ is 98% as strong as the strongest, so a small error could make them change places.", "In the vibration at 376 cm⁻¹, with the largest move of an atom taken as 0.1 Å, the first-order changes of length include −0.08 to +0.08 Å for Lu–O (2.20 to 2.31 Å long, and changing most at 2.24) and −0.12 to +0.12 Å for Y–O (2.24 to 2.34 Å long, and changing most at 2.26).", "For the three strongest lines, the sites with at least 15% of the kinetic energy are: none in the B line at 376 cm⁻¹; none in the B line at 382 cm⁻¹; O7 (18%) in the A line at 379 cm⁻¹. An element's sites are numbered in the structure's order.", "Polar modes are given at their transverse frequencies, with only the Raman area that is scattered within about 15 cm⁻¹ of those. Their longitudinal and oblique waves scatter at other frequencies, up to 622 cm⁻¹, and are left out of the lines, the total and the shares."]}, "run_times": {"this_property": ["r²SCAN DFPT Γ-point phonons, permittivity and Born charges with their ground state (40 atoms, 24 k-points, further k-points of its own for the field's response): 3.1 min on 16 vCPUs (AMD EPYC).", "r²SCAN DFPT Raman tensors and χ⁽²⁾ with their ground state (40 atoms, 2×2×2 k-mesh, 18-point k-mesh for the density and further k-points of its own for the field's response): 9.6 min on 16 vCPUs (Intel Xeon).", "Together these used 3.4 vCPU-hours."]}}